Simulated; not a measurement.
{"material": "C2 BaTi₂O₅(10-1) on Amm2 BaTiO₃(010)", "family": "junctions of semiconductors and insulators", "design": {"substrate": "BaTiO3 Amm2", "film": "BaTi2O5", "fit": 1}, "method": "One abrupt interface between two stoichiometric slabs in vacuum, at 0 K, with the film strained to the substrate. Indices are on the axes of each space group's standard setting. Each crystal was relaxed beforehand in r²SCAN+rVV10 in VASP. The learned potential PET-MAD ranked its faces and endings, and with D3 chose the arrangement, and but for magnetic metals and some other magnets set the film's thinning and inner displacements and each slab's far face, which DFT holds as they are. r²SCAN+rVV10 in our DFT code (PAW, 480 eV, dipole correction) relaxed up to 6 Å on each side of the interface, and the same atoms of each slab alone, for up to three pairs of endings. The values are those of the pair with the highest work of separation less the cost of its two cuts, which is the potential's less what the bare slabs gain in DFT. Band edges are those of the unstrained bulk crystals in HSE06, plus any spin–orbit shift from r²SCAN in VASP, lined up by the atoms' potentials in each slab's middle, and followed to the interface along any field there.", "check_against_measurements": {"summary": "The valence offsets were compared with published measurements on 103 pairs, whatever face was measured, and the conduction offsets on 40, many of them derived from measured gaps. They were 0.91 and 0.93 eV off (root mean square). Half of the valence offsets were within 0.38 eV, but 19 missed by over 1 eV, and the worst by 3.9 eV. Sorted afterwards, those with a face that is said to be made neutral by a partly filled plane, or with a warning of a field, did no better than predicting no change, and those with a gap of over 6 eV were about 1.2 eV off. The work and the dipole are unchecked. About a fifth of the library was added after this comparison: most of its magnets, ordered alloys and semimetals, every crystal of over 24 atoms, and those with Pr, Nd or a noble gas.", "properties": {"valence offset": {"bar": "missed, with a mean error in a change of 0.92 eV, against a bar of 0.35 and 1.76 for predicting no change", "least_change_taken_as_resolved": "0.95 eV"}, "conduction offset": {"bar": "missed, with a mean error in a change of 0.70 eV, against a bar of 0.35 and 1.42 for predicting no change", "least_change_taken_as_resolved": "0.95 eV"}}}, "known_limit": "Our DFT code often warns that a k-mesh, which is shifted off Γ, lacks the crystal's symmetry. For 107 bulk crystals with that warning, the HSE06 gaps were within 0.1 eV of VASP's. Its effect on the slabs is untested.", "warnings": ["Nothing tests how far the two crystals would react in time, or whether this interface could be grown. Other faces, endings or oxygen contents can give very different values."], "caution": "Some of these results are doubtful; see the notes after them.", "substrate": {"formula": "BaTiO3", "space_group": "Amm2", "lattice_lengths_A": [3.972, 5.668, 5.683], "face": "(010)", "cells_in_the_ending": 1, "outer_planes_before_relaxing": "O, BaTiO at 1.4 Å, O₂ at 2.8 Å (the cut goes through a plane of O₂, and leaves it partly filled, with O)", "on_the_relaxed_bare_face": "each element's outermost atom lies at a depth of 0.0 Å for O, 1.1 Å for Ba and 1.2 Å for Ti", "hse06_gap_eV": 3.52, "r2scan_rvv10_gap_without_spin_orbit_coupling_eV": 2.44, "spin_orbit_coupling_included": true, "bare_ionisation_energy_eV": 6.99, "bare_electron_affinity_eV": 3.48}, "film": {"formula": "BaTi2O5", "space_group": "C2", "lattice_lengths_A": [16.893, 3.917, 9.405], "face": "(10-1)", "cells_in_the_ending": 1, "outer_planes_before_relaxing": "TiO₂, BaTi₂O₅ at 1.5 Å, BaTiO₃ at 2.8 Å (the cut goes through a plane of BaTi₂O₅, and leaves it partly filled, with TiO₂)", "on_the_relaxed_bare_face": "each element's outermost atom lies at a depth of 0.0 Å for O, 0.4 Å for Ti and 1.9 Å for Ba", "note": "The lattice lengths are the unstrained crystal's, and the bare levels the strained film's.", "hse06_gap_eV": 3.57, "r2scan_rvv10_gap_without_spin_orbit_coupling_eV": 2.47, "spin_orbit_coupling_included": true, "bare_ionisation_energy_eV": 7.02, "bare_electron_affinity_eV": 3.45}, "fit": "1 cell of BaTi₂O₅(10-1) on 3 of BaTiO₃(010), with [010] along [100], in 67.7 Å² and 225 atoms; the film is strained by +1.4% and −1.9% in the plane and +0.1% along its normal", "values": {"valence_offset_eV": 0.21, "conduction_offset_eV": 0.27, "work_of_separation_J_per_m2": 2.04, "shortest_distance_across_A": 1.87, "interface_dipole_eV": 0.24, "alignment": "staggered (type II), with the lower conduction edge in BaTiO₃ and the higher valence edge in BaTi₂O₅"}, "standard_errors": {}, "definitions": {"valence_offset_eV": "The film's valence edge less the substrate's.", "conduction_offset_eV": "The film's conduction edge less the substrate's.", "work_of_separation_J_per_m2": "The energy to part the interface into two relaxed slabs, with the film still strained.", "shortest_distance_across_A": "The shortest distance between an atom of the substrate and one of the film.", "interface_dipole_eV": "How far joining raises the film's levels against the substrate's, from where a common vacuum level puts them."}, "search": ["the learned potential PET-MAD, with D3's dispersion, relaxed 48 placings of 3 pairs of endings, and has a work of separation of 2.16 J/m² for this one", "BaTiO₃ ends, before relaxing and in one cell of its face, in O, BaTiO at 1.4 Å, O₂ at 2.8 Å (the cut goes through a plane of O₂, and leaves it partly filled, with O)", "BaTi₂O₅ ends, before relaxing and in one cell of its face, in TiO₂, BaTi₂O₅ at 1.5 Å, BaTiO₃ at 2.8 Å (the cut goes through a plane of BaTi₂O₅, and leaves it partly filled, with TiO₂)", "BaTi₂O₅ is chiral, and the search may have laid it in either hand"], "other_endings": ["in the same DFT with BaTi₂O₅ ending in O, BaTi₂O₄ at 1.4 Å, BaTiO₃ at 2.7 Å, TiO₂ at 3.1 Å (the cut goes through a plane of BaTi₂O₅, and leaves it partly filled, with O), which ranks 0.28 J/m² behind: valence offset +0.29 eV, conduction offset +0.35 eV, dipole +0.74 eV and work of separation 1.60 J/m², with a bare ionisation energy of 7.45 eV for BaTi₂O₅ and Ti–O nearest across (its joined cell's furthest atom, of Ba, moved 0.31 Å)", "in the same DFT with BaTi₂O₅ ending in BaTiO₃, BaTiO₃ at 1.4 Å, TiO₂ at 1.7 Å, BaTi₂O₅ at 3.0 Å (the cut goes through a plane of BaTi₂O₅, and leaves it partly filled, with BaTiO₃), which ranks 0.81 J/m² behind: valence offset +1.45 eV, conduction offset +1.50 eV, dipole +0.26 eV and work of separation 1.22 J/m², with a bare ionisation energy of 5.80 eV for BaTi₂O₅ and Ti–O nearest across (its joined cell's furthest atom, of Ba, moved 0.88 Å)"], "bonding": "shortest distance across 1.87 Å (Ti–O, the film's atom first); contacts within 1.17 times their covalent radii and 0.7 Å of both atoms' shortest: Ti–O 4.4 per nm² at 1.87–2.37 Å, O–Ti 3.0 per nm² at 2.00 Å, O–Ba 4.4 per nm² at 2.68–3.19 Å, Ba–O 4.4 per nm² at 2.83–3.10 Å", "structure": {"cell_A": [[3.972, 0.0, 0.0], [0.0, 17.05, 0.0], [0.0, 0.0, 56.0]], "symbols": "O Ba Ti O O O Ba Ti O O O Ba Ti O O O Ba Ti O O O Ba Ti O O O Ba Ti O O O Ba Ti O O O Ba Ti O O O Ba Ti O O O Ba Ti O O O Ba Ti O O O Ba Ti O O O Ba Ti O O O Ba Ti O O O Ba Ti O O O Ba Ti O O O Ba Ti O O O Ba Ti O O O Ba Ti O O O Ba Ti O O O Ba Ti O O O Ti O O Ba O Ti O Ba O O Ti O Ba O O Ti O Ti O O O O Ti O Ti O O Ba O Ti O Ba O O Ti O Ba O O Ti O Ti O O O O Ti O Ti O O Ba O Ti O Ba O O Ti O Ba O O Ti O Ti O O O O Ti O Ti O O Ba O Ti O Ba O O Ti O Ba O O Ti O Ti O O O O Ti O Ti O O Ba O Ti O Ba O O Ti O Ba O O Ti O Ti O O O O Ti", "substrate_atoms": 105, "positions_from_the_learned_potential_A": [[1.98, 1.42, 6.91], [0.0, 0.01, 7.96], [2.0, 2.63, 8.15], [3.97, 3.01, 8.06], [1.99, 1.51, 9.57], [1.98, 4.43, 9.45], [0.0, 2.85, 10.95], [1.99, 5.6, 10.89], [3.97, 0.06, 10.9], [1.99, 4.35, 12.31], [1.99, 1.51, 12.36], [0.0, 0.01, 13.75], [1.99, 2.78, 13.75], [0.0, 2.92, 13.75], [1.99, 1.51, 15.15], [1.99, 4.35, 15.19], [0.0, 2.85, 16.59], [1.99, 5.62, 16.59], [0.0, 0.08, 16.59], [1.99, 4.35, 17.98], [1.99, 1.51, 18.03], [0.0, 0.01, 19.42], [1.99, 2.78, 19.42], [0.0, 2.92, 19.42], [1.99, 1.54, 20.78], [1.99, 4.38, 20.87], [3.95, 2.84, 22.2], [1.92, 5.62, 22.22], [0.02, 0.09, 22.25], [2.02, 4.41, 23.65], [2.0, 1.53, 23.63], [3.94, 0.23, 25.1], [1.88, 2.89, 24.99], [0.05, 2.95, 24.9], [1.99, 1.54, 26.32], [1.98, 7.1, 6.91], [0.0, 5.69, 7.96], [2.0, 8.31, 8.15], [3.97, 8.7, 8.06], [1.99, 7.2, 9.57], [1.98, 10.12, 9.45], [0.0, 8.54, 10.95], [1.99, 11.28, 10.89], [3.97, 5.75, 10.9], [1.99, 10.04, 12.31], [1.99, 7.2, 12.36], [0.0, 5.69, 13.75], [1.99, 8.47, 13.75], [0.0, 8.6, 13.75], [1.99, 7.2, 15.15], [1.99, 10.04, 15.19], [0.0, 8.53, 16.59], [1.99, 11.31, 16.59], [0.0, 5.76, 16.59], [1.99, 10.04, 17.98], [1.99, 7.2, 18.03], [0.0, 5.69, 19.42], [1.99, 8.47, 19.42], [0.0, 8.6, 19.42], [2.0, 7.2, 20.83], [1.97, 10.01, 20.92], [0.01, 8.57, 22.24], [2.07, 11.33, 22.33], [0.05, 5.79, 22.26], [1.99, 10.02, 23.79], [2.0, 7.17, 23.74], [3.95, 5.62, 25.2], [1.99, 8.34, 25.05], [0.01, 8.64, 25.24], [2.0, 7.25, 26.55], [1.98, 12.78, 6.91], [0.0, 11.37, 7.96], [2.0, 13.99, 8.15], [3.97, 14.38, 8.06], [1.99, 12.88, 9.57], [1.98, 15.8, 9.45], [0.0, 14.22, 10.95], [1.99, 16.97, 10.89], [3.97, 11.43, 10.9], [1.99, 15.72, 12.31], [1.99, 12.88, 12.36], [0.0, 11.37, 13.75], [1.99, 14.15, 13.75], [0.0, 14.29, 13.75], [1.99, 12.88, 15.15], [1.99, 15.72, 15.19], [0.0, 14.22, 16.59], [1.99, 16.99, 16.59], [0.0, 11.44, 16.59], [1.99, 15.72, 17.98], [1.99, 12.88, 18.03], [0.0, 11.37, 19.42], [1.99, 14.15, 19.42], [0.0, 14.29, 19.42], [1.98, 12.86, 20.79], [1.99, 15.72, 20.86], [3.97, 14.24, 22.24], [1.94, 16.98, 22.29], [3.93, 11.4, 22.31], [1.99, 15.78, 23.66], [1.97, 12.88, 23.56], [0.02, 11.34, 25.28], [1.99, 14.03, 25.11], [0.01, 14.38, 25.18], [2.0, 12.68, 26.18], [0.03, 8.47, 49.08], [2.02, 16.9, 48.88], [0.03, 0.21, 49.09], [0.03, 5.52, 48.59], [3.97, 10.8, 48.43], [2.01, 15.46, 48.07], [0.04, 7.18, 47.95], [2.02, 1.23, 47.64], [2.01, 4.46, 47.4], [2.02, 12.56, 47.18], [2.02, 7.11, 47.36], [0.03, 1.14, 47.15], [2.01, 9.88, 47.08], [3.97, 14.27, 46.21], [0.05, 2.6, 46.15], [0.04, 8.04, 45.95], [2.05, 8.48, 45.93], [0.02, 16.96, 45.98], [1.9, 11.4, 45.78], [0.05, 11.4, 45.73], [0.03, 5.27, 45.69], [2.02, 9.65, 44.49], [2.06, 3.59, 44.51], [3.84, 3.76, 44.46], [2.01, 15.13, 44.5], [0.06, 6.6, 44.43], [2.02, 6.96, 44.39], [2.03, 12.46, 44.18], [1.98, 0.74, 44.19], [0.03, 5.23, 43.2], [2.02, 14.0, 43.18], [0.04, 8.11, 43.05], [0.01, 11.05, 42.94], [0.05, 2.52, 42.94], [0.04, 13.98, 42.83], [2.01, 8.1, 42.7], [0.03, 16.87, 42.67], [1.98, 4.3, 41.61], [2.04, 9.61, 41.58], [2.03, 15.11, 41.48], [0.05, 15.56, 41.46], [2.0, 6.97, 41.41], [3.86, 1.36, 41.4], [2.06, 1.4, 41.38], [2.01, 12.37, 41.34], [0.02, 16.77, 40.08], [0.07, 10.7, 40.04], [1.87, 10.73, 40.02], [0.02, 5.12, 40.01], [2.04, 13.58, 39.96], [0.04, 14.03, 39.94], [0.06, 2.48, 39.85], [3.97, 7.79, 39.81], [2.02, 12.28, 38.75], [0.03, 3.99, 38.72], [2.02, 15.16, 38.59], [1.99, 1.04, 38.48], [2.03, 9.57, 38.48], [2.02, 3.98, 38.37], [0.03, 15.14, 38.24], [2.01, 6.86, 38.21], [3.97, 11.34, 37.16], [0.06, 16.66, 37.12], [0.04, 5.11, 37.02], [2.04, 5.55, 37.01], [0.02, 14.02, 36.95], [1.87, 8.4, 36.94], [0.07, 8.44, 36.93], [0.03, 2.36, 36.88], [2.01, 6.76, 35.62], [2.06, 0.69, 35.58], [3.86, 0.72, 35.56], [2.0, 12.16, 35.55], [0.05, 3.58, 35.5], [2.02, 4.02, 35.48], [2.04, 9.52, 35.39], [1.98, 14.83, 35.35], [0.03, 2.27, 34.29], [2.02, 11.03, 34.26], [0.04, 5.15, 34.13], [0.01, 8.08, 34.02], [0.05, 16.61, 34.02], [0.04, 11.02, 33.91], [2.01, 5.14, 33.79], [0.03, 13.9, 33.76], [1.98, 1.34, 32.7], [2.04, 6.65, 32.66], [2.03, 12.15, 32.56], [0.05, 12.59, 32.55], [2.0, 4.01, 32.5], [3.86, 15.44, 32.49], [2.05, 15.48, 32.49], [2.01, 9.42, 32.4], [0.03, 13.84, 31.23], [0.07, 7.72, 31.13], [1.85, 7.78, 31.13], [0.02, 2.16, 31.0], [2.05, 10.64, 31.01], [0.04, 11.07, 30.95], [0.05, 16.6, 30.97], [3.95, 4.77, 30.84], [2.01, 9.3, 29.83], [0.04, 1.03, 29.69], [2.02, 12.11, 29.61], [1.99, 15.05, 29.8], [2.03, 6.62, 29.59], [2.02, 1.06, 29.32], [0.05, 12.0, 29.15], [1.98, 3.98, 29.14], [3.96, 8.29, 28.32], [0.02, 13.71, 28.35], [0.0, 2.28, 28.15], [2.13, 2.45, 27.95], [0.03, 10.86, 27.9], [1.88, 5.44, 28.06], [0.07, 5.64, 27.92], [0.01, 16.41, 28.17], [2.03, 4.13, 26.56], [2.0, 15.28, 26.67], [0.01, 15.0, 27.13]], "relaxed_positions_A": [[1.98, 1.42, 6.91], [0.0, 0.01, 7.96], [2.0, 2.63, 8.15], [3.97, 3.01, 8.06], [1.99, 1.51, 9.57], [1.98, 4.43, 9.45], [0.0, 2.85, 10.95], [1.99, 5.6, 10.89], [3.97, 0.06, 10.9], [1.99, 4.35, 12.31], [1.99, 1.51, 12.36], [0.0, 0.01, 13.75], [1.99, 2.78, 13.75], [0.0, 2.92, 13.75], [1.99, 1.51, 15.15], [1.99, 4.35, 15.19], [0.0, 2.85, 16.59], [1.99, 5.62, 16.59], [0.0, 0.08, 16.59], [1.99, 4.35, 17.98], [1.99, 1.51, 18.03], [0.0, 0.01, 19.42], [1.99, 2.78, 19.42], [0.0, 2.92, 19.42], [1.99, 1.54, 20.79], [1.99, 4.37, 20.86], [3.95, 2.84, 22.2], [1.93, 5.63, 22.22], [0.02, 0.08, 22.25], [2.01, 4.41, 23.65], [2.0, 1.53, 23.62], [3.95, 0.23, 25.1], [1.89, 2.89, 24.99], [0.05, 2.95, 24.9], [1.99, 1.55, 26.32], [1.98, 7.1, 6.91], [0.0, 5.69, 7.96], [2.0, 8.31, 8.15], [3.97, 8.7, 8.06], [1.99, 7.2, 9.57], [1.98, 10.12, 9.45], [0.0, 8.54, 10.95], [1.99, 11.28, 10.89], [3.97, 5.75, 10.9], [1.99, 10.04, 12.31], [1.99, 7.2, 12.36], [0.0, 5.69, 13.75], [1.99, 8.47, 13.75], [0.0, 8.6, 13.75], [1.99, 7.2, 15.15], [1.99, 10.04, 15.19], [0.0, 8.53, 16.59], [1.99, 11.31, 16.59], [0.0, 5.76, 16.59], [1.99, 10.04, 17.98], [1.99, 7.2, 18.03], [0.0, 5.69, 19.42], [1.99, 8.47, 19.42], [0.0, 8.6, 19.42], [2.0, 7.2, 20.83], [1.97, 10.01, 20.91], [0.01, 8.58, 22.24], [2.06, 11.34, 22.32], [0.04, 5.79, 22.26], [1.99, 10.02, 23.8], [2.0, 7.17, 23.74], [3.96, 5.63, 25.2], [1.98, 8.36, 25.04], [0.01, 8.65, 25.23], [2.0, 7.26, 26.55], [1.98, 12.78, 6.91], [0.0, 11.37, 7.96], [2.0, 13.99, 8.15], [3.97, 14.38, 8.06], [1.99, 12.88, 9.57], [1.98, 15.8, 9.45], [0.0, 14.22, 10.95], [1.99, 16.97, 10.89], [3.97, 11.43, 10.9], [1.99, 15.72, 12.31], [1.99, 12.88, 12.36], [0.0, 11.37, 13.75], [1.99, 14.15, 13.75], [0.0, 14.29, 13.75], [1.99, 12.88, 15.15], [1.99, 15.72, 15.19], [0.0, 14.22, 16.59], [1.99, 16.99, 16.59], [0.0, 11.44, 16.59], [1.99, 15.72, 17.98], [1.99, 12.88, 18.03], [0.0, 11.37, 19.42], [1.99, 14.15, 19.42], [0.0, 14.29, 19.42], [1.98, 12.85, 20.79], [1.99, 15.71, 20.86], [3.97, 14.25, 22.24], [1.95, 16.99, 22.29], [3.93, 11.4, 22.3], [1.99, 15.78, 23.67], [1.97, 12.88, 23.56], [0.02, 11.35, 25.26], [1.99, 14.04, 25.11], [0.01, 14.39, 25.19], [2.0, 12.68, 26.18], [0.03, 8.47, 49.09], [2.02, 16.89, 48.89], [0.03, 0.2, 49.1], [0.03, 5.51, 48.6], [3.97, 10.79, 48.43], [2.01, 15.45, 48.07], [0.04, 7.17, 47.96], [2.02, 1.22, 47.64], [2.01, 4.45, 47.41], [2.02, 12.56, 47.18], [2.02, 7.1, 47.36], [0.03, 1.13, 47.16], [2.01, 9.88, 47.09], [3.97, 14.26, 46.22], [0.05, 2.6, 46.16], [0.04, 8.03, 45.95], [2.05, 8.47, 45.94], [0.02, 16.95, 45.99], [1.9, 11.39, 45.79], [0.05, 11.39, 45.74], [0.03, 5.27, 45.7], [2.02, 9.65, 44.5], [2.06, 3.58, 44.52], [3.84, 3.75, 44.47], [2.01, 15.12, 44.5], [0.06, 6.59, 44.44], [2.02, 6.95, 44.4], [2.03, 12.45, 44.19], [1.98, 0.73, 44.19], [0.03, 5.23, 43.21], [2.02, 13.99, 43.18], [0.04, 8.11, 43.06], [0.01, 11.04, 42.95], [0.05, 2.52, 42.95], [0.04, 13.98, 42.83], [2.02, 8.09, 42.71], [0.03, 16.86, 42.68], [1.98, 4.29, 41.62], [2.04, 9.61, 41.58], [2.03, 15.11, 41.49], [0.05, 15.55, 41.47], [2.0, 6.97, 41.42], [3.86, 1.35, 41.41], [2.06, 1.39, 41.39], [2.01, 12.36, 41.34], [0.02, 16.76, 40.09], [0.07, 10.69, 40.05], [1.87, 10.72, 40.03], [0.02, 5.11, 40.02], [2.04, 13.58, 39.97], [0.04, 14.02, 39.95], [0.06, 2.47, 39.86], [3.97, 7.78, 39.82], [2.02, 12.27, 38.75], [0.03, 3.98, 38.73], [2.02, 15.15, 38.6], [1.99, 1.03, 38.49], [2.03, 9.56, 38.49], [2.02, 3.97, 38.38], [0.03, 15.14, 38.25], [2.01, 6.85, 38.22], [3.97, 11.34, 37.16], [0.06, 16.65, 37.12], [0.04, 5.1, 37.03], [2.04, 5.54, 37.01], [0.02, 14.01, 36.96], [1.87, 8.39, 36.95], [0.07, 8.43, 36.93], [0.03, 2.36, 36.89], [2.01, 6.75, 35.63], [2.06, 0.68, 35.59], [3.86, 0.72, 35.57], [2.0, 12.15, 35.56], [0.05, 3.57, 35.51], [2.02, 4.01, 35.49], [2.04, 9.51, 35.4], [1.98, 14.82, 35.36], [0.03, 2.26, 34.3], [2.02, 11.02, 34.27], [0.04, 5.14, 34.14], [0.01, 8.07, 34.03], [0.05, 16.6, 34.03], [0.04, 11.01, 33.92], [2.02, 5.13, 33.79], [0.03, 13.89, 33.76], [1.98, 1.33, 32.71], [2.04, 6.64, 32.67], [2.03, 12.14, 32.57], [0.05, 12.58, 32.56], [2.0, 4.0, 32.5], [3.86, 15.44, 32.49], [2.05, 15.48, 32.49], [2.01, 9.41, 32.4], [0.03, 13.84, 31.23], [0.07, 7.71, 31.14], [1.86, 7.77, 31.14], [0.02, 2.15, 31.01], [2.04, 10.64, 31.01], [0.04, 11.08, 30.96], [0.05, 16.59, 30.97], [3.95, 4.77, 30.85], [2.01, 9.29, 29.84], [0.04, 1.02, 29.7], [2.02, 12.1, 29.62], [1.99, 15.05, 29.79], [2.03, 6.61, 29.58], [2.02, 1.06, 29.32], [0.04, 12.01, 29.15], [1.98, 3.97, 29.14], [3.96, 8.28, 28.31], [0.02, 13.71, 28.36], [-0.0, 2.27, 28.16], [2.12, 2.44, 27.96], [0.04, 10.86, 27.9], [1.89, 5.43, 28.05], [0.06, 5.63, 27.91], [0.01, 16.4, 28.17], [2.03, 4.14, 26.55], [2.0, 15.28, 26.67], [0.01, 15.0, 27.14]], "largest_force_eV_per_A": 0.041}, "notes_on_the_results": {"warnings": ["BaTiO₃'s bare levels, and so the dipole, are those of its partly filled plane, and may be far from a real surface's. So may the line-up, where the crystals hardly bond.", "BaTi₂O₅'s bare levels, and so the dipole, are those of its partly filled plane, and may be far from a real surface's. So may the line-up, where the crystals hardly bond."]}, "run_times": ["structure search with the learned potential PET-MAD and D3 (225 atoms): 681 s on 16 vCPUs (Intel Xeon).", "r²SCAN+rVV10 potentials and edges of a bulk crystal in our DFT code, 2 runs (5 to 24 atoms): 16 to 17 s each on 16 vCPUs (AMD EPYC, Intel Xeon).", "HSE06 band edges of a bulk crystal in our DFT code (5 atoms): 19 s on 16 vCPUs (Intel Xeon).", "HSE06 band edges of a bulk crystal in our DFT code (24 atoms): 11 s on 60 vCPUs (AMD EPYC).", "r²SCAN+rVV10 relaxation of a slab in our DFT code, 7 runs (105 to 225 atoms): 151 to 1,220 s each on 16 vCPUs (AMD EPYC).", "r²SCAN+rVV10 single point of a slab in our DFT code, 7 runs (105 to 225 atoms): 113 to 516 s each on 16 vCPUs (AMD EPYC)."]}